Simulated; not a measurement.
{"formula": "Sr4GeSi", "space_group": "R-3m", "property": "Bader charges", "method": {"name": "r²SCAN, with Bader's analysis of the density", "program": "our DFT code", "known_error": "In our tests on over 100 crystals, our DFT code's and VASP's mean charges of an element differed by 0.01 e in the median, and by about 0.3 e at most, in perchlorates, where our DFT code's match a calculation with all the electrons."}, "notes": ["A Bader charge is not an oxidation state: in a salt it's usually smaller, and in an alloy it also counts how the atoms share the space.", "Our own script averages the atoms' charges, and gives any maximum of the density on a bond between two like atoms of a non-metal or metalloid to those atoms."], "values": {"mean_charges_e": {"Sr": 1.3, "Ge": -2.59, "Si": -2.61}, "mean_basin_volumes_Å3": {"Sr": 24.6, "Ge": 62.2, "Si": 62.0}}, "structure": {"cell": {"a": 5.401, "c": 26.456}, "sites": [["Sr", "6c", 0, 0, 0.1251], ["Sr", "6c", 0, 0, 0.3751], ["Ge", "3a", 0, 0, 0], ["Si", "3b", 0, 0, 0.5]], "relaxed_in": "r²SCAN", "starting_structure": "a guess, made by putting other elements into another crystal's structure, and relaxing or resizing it with learned potentials"}, "ground_state": {"method": "r²SCAN", "program": "our DFT code", "energy_above_hull_meV_per_atom": 7, "magnetic_order": "none"}, "notes_on_the_results": {"notes": ["The remaining notes are on the crystal's structure and ground state.", "At its size, the gap in r²SCAN is typically 20 to 40% too narrow, by our tests, and can be under half the real one."]}, "run_times": {"this_property": ["Our DFT code, r²SCAN single point with Bader charges (6 atoms, 196 k-points): 8 s on 4 vCPUs (AMD EPYC)."]}}